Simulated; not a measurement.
{"capacitor": "A film of wurtzite Al₀.₆₇Sc₀.₃₃N (0001), 8 cation planes thick, at the polar bulk's lattice, between Al(111) electrodes, polarised upwards, with one N vacancy in the layer of cation plane 4", "model": "It's a periodic stack at 0 K, which starts as one domain with abrupt, coherent interfaces, though the search may move their outermost anions. One slab of the electrode joins the film's top to the next image's bottom, which shorts the capacitor. The cell's area is 55.3 Å², each plane has 6 of the film's cations, and the electrodes are strained onto it. The alloy is one ordered arrangement, with the same composition in every layer, and its rarer cations in zigzag chains of neighbours across the film, so its gap can differ from a random alloy's. Unless a change is named, the film starts stoichiometric, in whole bilayers. Polarisation is counted from the flat, layered form's, so it points to the metal-polar face.", "method": "Plane-wave PAW DFT in VASP 6.6.1 at 520 eV, with 3 irreducible k-points, Gaussian smearing of 0.15 eV and no spin. For each face the learned potential PET-MAD proposed structures, from a basin-hopping search of the registry and the outermost atoms' places, at one orientation of the electrode. Where it found several low ones, they were ranked by three DFT steps each, in a film of 6 cation planes whose middle was held as in the bulk. The whole stack's atoms and its third cell vector were then relaxed in r²SCAN+rVV10, with PET-MAD proposing the steps. Every other method is a single point on that structure. In that relaxed stack PET-MAD tried 6 anions to take. After three DFT steps its best starts had 0.00 eV and 0.03 eV (from the unrelaxed site) over the one that was relaxed in r²SCAN+rVV10, as a neutral cell. The defect repeats every 55 Å² (1.8×10¹⁴ cm⁻²), with its nearest image 5.6 Å away. A defect can trade electrons with the electrodes, and a charged one is then a sheet of charge, which can cost more than a dilute one would. The N goes to N₂ at 0 K, with no zero-point energy or correction of the molecule's binding. Where atoms took each other's sites, the defect is given where it ended. The emptied site is carried with the cation planes beside it. The bands' shifts are those of the electrostatic potential at the cations. A barrier is the distance from the Fermi level to the film's band edge, extrapolated to its outermost cations along the straight line of the electrostatic potential at its middle's atoms, whose slope is the field. In a polar (001) fluorite that line is fitted with a tail from each face, which falls to 31% a plane, so its field is the one that the middle would have without the faces' distortions. r²SCAN+rVV10's edges are those of a crystal that repeats the film's middle, on a Γ-centred mesh and without spin–orbit coupling. A layer's offset is null where it lacks a fifth or more of the bulk's anions.", "known_errors": "These energies have no measured values to be checked against. Faces of nearly the same energy can have very different barriers, and the search can miss a lower one. Between HfO₂, Hf₀.₅Zr₀.₅O₂ and ZrO₂ on one electrode, beyond the usual shift between those films, 30% of the barriers differed by over 0.25 eV (14% of their mean), and the worst by 2.5 eV, which can reverse the change on switching. So such a difference may come from the face that was found, and not from the film or electrode.", "numerical_checks": "The relaxation took 6 DFT points, and left a largest force of 0.022 eV/Å. A single point with spin ended with no moment over 0.05 µB.", "the_film's_bulk": {"lattice": "stress-free", "atoms_in_its_cell": 12, "that_cell's_r²SCAN+rVV10_edges_A": [5.636, 5.657, 4.96], "angles_deg": [90.0, 90.0, 119.9], "gaps_eV": {"r²SCAN+rVV10": 3.28, "PBEsol": 2.8, "LDA": 2.75, "RPBE": 2.94, "TASK": 3.93, "HSE06": 4.2}, "the_polar_phase's_r²SCAN+rVV10_polarisation_across_the_film_uC_per_cm2": 106.3, "its_PBEsol_optical_permittivity": 5.7}, "the_electrodes": {"crystal": "fcc Al", "face": "Al(111)", "r²SCAN+rVV10_bulk_a_b_c_A": [3.984, 3.984, 3.984], "principal_strains_to_fit_the_film_percent": [0.5, 0.0], "atomic_planes": 5, "atoms_in_its_first_plane": {"Al": 8}}, "energy_to_make_it_eV": {"r²SCAN+rVV10": 4.96, "PBEsol": 4.41, "LDA": 4.84, "RPBE": 3.93, "the_methods_agree_in_sign": "yes", "PBEsol_on_a_finer_k-mesh": 4.49}, "without_the_defect": {"outcome": "It stays polar, with 101% of the bulk's polarisation across its middle.", "r²SCAN+rVV10_barriers_at_the_bottom_and_top_eV": {"for_electrons": [0.99, 1.13], "for_holes": [2.35, 2.22]}, "r²SCAN+rVV10_upward_field_MV_per_cm": 0.8}, "r²SCAN+rVV10_surroundings": {"the_emptied_site": {"height_above_the_bottom_cation_plane_A": 6.84, "its_nearest_atoms_before_A": "Al 1.88; Al 1.88; Al 1.89; Sc 2.09", "and_after_A": "Al 1.90; Al 1.91; Al 1.92; Sc 2.09; N 2.89; N 2.94; N 2.97; N 2.98"}, "electrons_that_the_electrode's_own_atoms_gain_at_the_bottom_and_top_by_Bader": [0.31, 0.08], "cation_planes_from_the_bottom": {"height_A": [0.0, 2.47, 4.93, 7.41, 9.91, 12.4, 14.88, 17.42], "cations'_offset_above_their_layer's_anions_A": [0.42, 0.43, 0.43, 0.49, 0.54, 0.54, 0.53, 0.58], "that_offset_in_the_bulk_A": [0.5, 0.5, 0.5, 0.5, 0.5, 0.5, 0.5, 0.5], "states_at_the_Fermi_level_per_eV_and_cation": [0.049, 0.0068, 0.0016, 0.0016, 0.00031, 0.00088, 0.0086, 0.058], "cations'_mean_Bader_charge_e": [2.21, 2.23, 2.17, 2.02, 2.23, 2.22, 2.22, 2.03], "that_offset_without_the_defect_A": [0.49, 0.51, 0.51, 0.51, 0.51, 0.5, 0.5, 0.54], "the_defect's_shift_of_the_bands_against_the_Fermi_level_eV": [-0.17, -0.35, -0.57, -0.84, -0.51, -0.34, -0.19, -0.04]}}, "r²SCAN+rVV10_structure": {"formula": "Sc16N47Al72", "cell_A": [[5.636, 0.0, 0.0], [0.0, 9.81, 0.0], [-2.65, 2.593, 32.291]], "only_these_atoms_are_printed": "those within 4.5 Å of the defect", "the_emptied_site_x_y_z_A": [2.88, 8.05, 6.84], "atoms_x_y_z_A": "N 1.77 6.67 4.43; N 4.58 8.03 4.44; N 4.82 4.91 4.58; N 2.01 9.79 4.69; Sc 5.54 0.02 4.86; Sc 2.74 4.89 4.86; Al 2.80 8.12 4.91; Al 5.62 6.57 4.96; Al 2.80 1.69 5.00; N 0.07 6.72 6.84; N 2.85 1.80 6.89; N 5.44 0.03 7.03; N 2.65 4.93 7.04; Sc 1.90 0.03 7.31; Sc 4.73 4.92 7.36; Al 1.83 6.58 7.43; Al 4.68 8.16 7.43; Al 4.64 1.71 7.47; N 4.55 8.06 9.28; N 1.76 6.74 9.29; N 1.99 0.03 9.45; Sc 5.54 0.03 9.86; Sc 2.72 4.95 9.87; Al 5.61 6.62 9.92; Al 2.79 8.17 9.93"}, "notes_on_the_results": {"doubts": ["In this stack, the bottom electrode's plane 1, counted from the film, rearranged, with atoms 0.4 Å (rms) from its crystal's sites.", "In the capacitor that it's compared with, the bottom electrode's plane 1, counted from the film, rearranged, with atoms 0.4 Å (rms) from its crystal's sites."]}, "run_times": ["r²SCAN+rVV10 relaxation of the film's bulk crystal in VASP (12 atoms): 1,844 s on 32 vCPUs (AMD EPYC).", "r²SCAN+rVV10, PBEsol, LDA, RPBE, TASK band edges of the film's bulk crystal in VASP (12 atoms): 82 s on 32 vCPUs (Intel Xeon).", "HSE06 band edges of the film's bulk crystal in VASP (12 atoms): 927 s on 32 vCPUs (AMD EPYC).", "r²SCAN+rVV10 Berry phases and PBEsol optical permittivity of the film's bulk crystal in VASP (12 atoms): 672 s on 32 vCPUs (AMD EPYC).", "r²SCAN+rVV10 relaxation of an electrode's bulk crystal in VASP (4 atoms): 194 s on 16 vCPUs (AMD EPYC).", "r²SCAN+rVV10 relaxation and single points of a molecule in VASP (2 atoms): 178 s on 16 vCPUs (AMD EPYC).", "search for an interface's structure with the learned potential PET-MAD, 2 runs (88 atoms): 438 to 482 s each on 32 vCPUs (Intel Xeon).", "first relaxation of a capacitor with the learned potential PET-MAD, 6 runs (112 to 136 atoms): 15 to 31 s each on 8 vCPUs (AMD EPYC, Intel Xeon).", "r²SCAN+rVV10 relaxation of a capacitor in VASP, with steps from PET-MAD, 9 runs (112 to 136 atoms): 1,036 to 2,783 s each on 32 vCPUs (AMD EPYC, Intel Xeon).", "search for a defect's site with the learned potential PET-MAD (136 atoms): 103 s on 32 vCPUs (AMD EPYC).", "r²SCAN+rVV10 single point of a capacitor in VASP, with Bader charges by critic2, 2 runs (135 to 136 atoms): 701 to 1,037 s each on 32 vCPUs (AMD EPYC).", "PBEsol, LDA, RPBE single points of a capacitor in VASP, 2 runs (135 to 136 atoms): 585 to 631 s each on 32 vCPUs (AMD EPYC, Intel Xeon).", "PBEsol single point of a capacitor in VASP, 2 runs (135 to 136 atoms): 477 to 496 s each on 32 vCPUs (Intel Xeon).", "r²SCAN+rVV10 single point of a capacitor with spin in VASP, 2 runs (135 to 136 atoms): 1,246 to 1,771 s each on 32 vCPUs (Intel Xeon).", "TASK single point of a capacitor in VASP (136 atoms): 753 s on 32 vCPUs (AMD EPYC).", "r²SCAN+rVV10 band edges and Berry phase of a crystal that repeats the film's middle in VASP (12 atoms): 106 s on 32 vCPUs (AMD EPYC)."]}